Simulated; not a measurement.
{"series": "Selective deposition: Hf(NMe₂)₄ [tetrakis(dimethylamido)hafnium] on a layer of each inhibitor on amorphous InGaZnO₄ with 6.9 OH per nm²", "what_changes": "the inhibitor", "about": "These values are gathered from the members' own records, and the series may have further members that aren't given here. A pair of members is compared in the methods that have both. The methods disagree on it if two put it in opposite orders, each by more than any stated margin, and it's otherwise too close to tell if one is within that margin. Signs are counted likewise. A percentage is null where the mean size is within the margin. Agreement between methods doesn't show that they're right.", "quantities": [{"quantity": "the whole precursor's adsorption energy on the full layer, in eV", "methods_and_checks": ["Plane-wave PAW DFT on slabs in the DFT code. Learned potentials proposed the structures, r²SCAN+rVV10 converged them, and any other method is a single point on those. Energies have no zero-point terms. Each member has the fastest of its searched reactions, by transition-state theory at 250 °C and 10 Pa, so the sort can change along the series. A product can fall back until its by-product leaves, or until a further step uses it up, which is assumed to take a second. An H atom that splits off an arriving molecule on a metal is assumed not to return. The layer is one packing in a small periodic cell, on an ideal slab, and a missing molecule repeats in every cell. A real layer has a range of gaps, and boundaries and dirt, and can spread aside to make room. A co-reactant can also change it, as by hydrolysing a silane's remaining ligands. So these numbers don't say whether a real film grows. No barrier in a layer has been checked against a measurement. Forty cases on layers were searched again, from another seed and with twice the effort. In r²SCAN+rVV10, 76 bound states moved by 0.06 eV on average (5% of the binding), and three were lower by 0.2 to 0.9 eV. 126 reactions' tops moved by 0.15 eV (13% of their mean distance from the gas's level): 12 were lower by 0.2 to 1.3 eV, and 14 higher by 0.2 to 1.0. So the fastest rate at 250 °C moved over a hundredfold on 17 of 75 faces. Both searches share their potentials and their rules for sites, and can miss the same path. These are calculated steps on ideal slabs, and no forecast of whether or where a film grows, even where the methods agree. A rule that we built on such steps called 22 of 50 published cases of selective deposition rightly (44%), where always saying “no selectivity” gets 25."], "members": [{"member": "BuSH [butanethiol]", "r²SCAN+rVV10": -0.72, "rev-vdW-DF2": -0.66, "optB88-vdW": -1.03, "HSE06-D3(BJ)": -0.73}, {"member": "aniline", "r²SCAN+rVV10": -0.85, "rev-vdW-DF2": -0.7, "optB88-vdW": -1.07, "HSE06-D3(BJ)": -0.86}]}, {"quantity": "the energy of the fastest reaction's top on the full layer, from the reactants, in eV", "methods_and_checks": ["Plane-wave PAW DFT on slabs in the DFT code. Learned potentials proposed the structures, r²SCAN+rVV10 converged them, and any other method is a single point on those. Energies have no zero-point terms. Each member has the fastest of its searched reactions, by transition-state theory at 250 °C and 10 Pa, so the sort can change along the series. A product can fall back until its by-product leaves, or until a further step uses it up, which is assumed to take a second. An H atom that splits off an arriving molecule on a metal is assumed not to return. The layer is one packing in a small periodic cell, on an ideal slab, and a missing molecule repeats in every cell. A real layer has a range of gaps, and boundaries and dirt, and can spread aside to make room. A co-reactant can also change it, as by hydrolysing a silane's remaining ligands. So these numbers don't say whether a real film grows. No barrier in a layer has been checked against a measurement. Forty cases on layers were searched again, from another seed and with twice the effort. In r²SCAN+rVV10, 76 bound states moved by 0.06 eV on average (5% of the binding), and three were lower by 0.2 to 0.9 eV. 126 reactions' tops moved by 0.15 eV (13% of their mean distance from the gas's level): 12 were lower by 0.2 to 1.3 eV, and 14 higher by 0.2 to 1.0. So the fastest rate at 250 °C moved over a hundredfold on 17 of 75 faces. Both searches share their potentials and their rules for sites, and can miss the same path. These are calculated steps on ideal slabs, and no forecast of whether or where a film grows, even where the methods agree. A rule that we built on such steps called 22 of 50 published cases of selective deposition rightly (44%), where always saying “no selectivity” gets 25."], "members": [{"member": "BuSH [butanethiol]", "note": "[C₄H₉S]* + Hf(NMe₂)₄ → NMe₂* + [C₄H₉S]Hf(NMe₂)₃, where the inhibitor's group is in square brackets. Its top is a constrained structure, and no saddle. Somewhere on its path other bonds changed too, or an inhibitor was pushed up.", "r²SCAN+rVV10": 1.55, "rev-vdW-DF2": 1.85, "optB88-vdW": 1.3, "HSE06-D3(BJ)": 1.86}, {"member": "aniline", "note": "[C₆H₅N]H* + Hf(NMe₂)₄ → [C₆H₅N]Hf(NMe₂)₃* + HNMe₂, where the inhibitor's group is in square brackets. Its top is a constrained structure, and no saddle.", "r²SCAN+rVV10": 2.23, "rev-vdW-DF2": 2.47, "optB88-vdW": 2.0, "HSE06-D3(BJ)": 2.56}]}, {"quantity": "the whole precursor's adsorption energy on the layer with one molecule missing, in eV", "methods_and_checks": ["Plane-wave PAW DFT on slabs in the DFT code. Learned potentials proposed the structures, r²SCAN+rVV10 converged them, and any other method is a single point on those. Energies have no zero-point terms. Each member has the fastest of its searched reactions, by transition-state theory at 250 °C and 10 Pa, so the sort can change along the series. A product can fall back until its by-product leaves, or until a further step uses it up, which is assumed to take a second. An H atom that splits off an arriving molecule on a metal is assumed not to return. The layer is one packing in a small periodic cell, on an ideal slab, and a missing molecule repeats in every cell. A real layer has a range of gaps, and boundaries and dirt, and can spread aside to make room. A co-reactant can also change it, as by hydrolysing a silane's remaining ligands. So these numbers don't say whether a real film grows. No barrier in a layer has been checked against a measurement. Forty cases on layers were searched again, from another seed and with twice the effort. In r²SCAN+rVV10, 76 bound states moved by 0.06 eV on average (5% of the binding), and three were lower by 0.2 to 0.9 eV. 126 reactions' tops moved by 0.15 eV (13% of their mean distance from the gas's level): 12 were lower by 0.2 to 1.3 eV, and 14 higher by 0.2 to 1.0. So the fastest rate at 250 °C moved over a hundredfold on 17 of 75 faces. Both searches share their potentials and their rules for sites, and can miss the same path. These are calculated steps on ideal slabs, and no forecast of whether or where a film grows, even where the methods agree. A rule that we built on such steps called 22 of 50 published cases of selective deposition rightly (44%), where always saying “no selectivity” gets 25."], "members": [{"member": "BuSH [butanethiol]", "r²SCAN+rVV10": -0.66, "rev-vdW-DF2": -0.49, "optB88-vdW": -0.9, "HSE06-D3(BJ)": -0.63}, {"member": "aniline", "r²SCAN+rVV10": -0.91, "rev-vdW-DF2": -0.81, "optB88-vdW": -1.17, "HSE06-D3(BJ)": -0.97}]}, {"quantity": "the energy of the fastest reaction's top on the layer with one molecule missing, from the reactants, in eV", "methods_and_checks": ["Plane-wave PAW DFT on slabs in the DFT code. Learned potentials proposed the structures, r²SCAN+rVV10 converged them, and any other method is a single point on those. Energies have no zero-point terms. Each member has the fastest of its searched reactions, by transition-state theory at 250 °C and 10 Pa, so the sort can change along the series. A product can fall back until its by-product leaves, or until a further step uses it up, which is assumed to take a second. An H atom that splits off an arriving molecule on a metal is assumed not to return. The layer is one packing in a small periodic cell, on an ideal slab, and a missing molecule repeats in every cell. A real layer has a range of gaps, and boundaries and dirt, and can spread aside to make room. A co-reactant can also change it, as by hydrolysing a silane's remaining ligands. So these numbers don't say whether a real film grows. No barrier in a layer has been checked against a measurement. Forty cases on layers were searched again, from another seed and with twice the effort. In r²SCAN+rVV10, 76 bound states moved by 0.06 eV on average (5% of the binding), and three were lower by 0.2 to 0.9 eV. 126 reactions' tops moved by 0.15 eV (13% of their mean distance from the gas's level): 12 were lower by 0.2 to 1.3 eV, and 14 higher by 0.2 to 1.0. So the fastest rate at 250 °C moved over a hundredfold on 17 of 75 faces. Both searches share their potentials and their rules for sites, and can miss the same path. These are calculated steps on ideal slabs, and no forecast of whether or where a film grows, even where the methods agree. A rule that we built on such steps called 22 of 50 published cases of selective deposition rightly (44%), where always saying “no selectivity” gets 25."], "members": [{"member": "BuSH [butanethiol]", "note": "O–H* + Hf(NMe₂)₄ → O–Hf(NMe₂)₃* + HNMe₂. Somewhere on its path other bonds changed too, or an inhibitor was pushed up.", "r²SCAN+rVV10": 0.73, "rev-vdW-DF2": 1.01, "optB88-vdW": 0.56, "HSE06-D3(BJ)": 0.99}, {"member": "aniline", "note": "O–H* + Hf(NMe₂)₄ → O–Hf(NMe₂)₃* + HNMe₂. Somewhere on its path other bonds changed too, or an inhibitor was pushed up.", "r²SCAN+rVV10": 0.02, "rev-vdW-DF2": 0.23, "optB88-vdW": -0.26, "HSE06-D3(BJ)": 0.15}]}]}